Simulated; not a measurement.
{"formula": "BaLa2Te4", "space_group": "Pnma", "property": "effective masses", "method": {"name": "r²SCAN+rVV10 without spin–orbit coupling or phonons, as the bare bands' conductivity masses, averaged over each edge's carriers at 300 K", "program": "The DFT code and BoltzTraP2 26.3.1", "known_error": "In our tests against HSE06 with spin–orbit coupling, r²SCAN's mean masses were 8% off for the electrons of 12 semiconductors and 13% off for the holes of nine, which were mostly too light."}, "notes": ["A carrier's mass is the harmonic mean over directions.", "The distance to the next band is the least at one k-point, among the states within 0.1 eV of the edge.", "Spin–orbit coupling on its heavy atoms can change the masses markedly.", "The remaining notes are on the crystal's structure and ground state.", "Without spin–orbit coupling, a narrow gap in r²SCAN+rVV10 of a compound of Sb, Te, Hg or Tl can be too wide as well as too narrow.", "With spin–orbit coupling a gap in r²SCAN+rVV10 is usually too narrow, so it needn't be nearer the real one than the gap without."], "caution": "The crystal's structure or ground state is in some doubt; see the notes after the results.", "values": {"electron_mass_mₑ": 0.57, "electron_masses_by_direction_mₑ": {"along b": 0.46, "along c": 0.59, "along a": 0.7}, "electron_density_of_states_mass_mₑ": 0.56, "effective_density_of_conduction_states_at_300_K_per_cm3": 1e+19, "conduction_bottom_at": "Γ", "distance_to_the_next_conduction_band_eV": 0.21, "hole_mass_mₑ": 0.69, "hole_masses_by_direction_mₑ": {"along a": 0.39, "along b": 1.0, "along c": 1.3}, "hole_density_of_states_mass_mₑ": 0.73, "effective_density_of_valence_states_at_300_K_per_cm3": 1.6e+19, "valence_top_at": "Γ", "distance_to_the_next_valence_band_eV": 0.02}, "structure": {"cell": {"a": 13.236, "b": 4.723, "c": 16.795}, "sites": [["Ba", "4c", 0.2355, 0.25, 0.1588], ["La", "4c", 0.3922, 0.25, 0.4013], ["La", "4c", 0.4392, 0.25, 0.894], ["Te", "4c", 0.1558, 0.25, 0.5104], ["Te", "4c", 0.2275, 0.25, 0.8101], ["Te", "4c", 0.4395, 0.25, 0.5879], ["Te", "4c", 0.4949, 0.25, 0.2188]], "relaxed_in": "r²SCAN+rVV10", "starting_structure": "a guess, made by putting other elements into another crystal's structure, and relaxing or resizing it with learned potentials"}, "ground_state": {"method": "r²SCAN+rVV10", "program": "dft", "energy_above_hull_meV_per_atom": 17, "magnetic_order": "none"}, "notes_on_the_results": {"notes": ["The remaining notes are on the crystal's structure and ground state.", "The crystal lies 17 meV per atom above another structure of this formula, one built by analogy in space group I-42d.", "The ground state's band edges weren't searched for again with spin–orbit coupling, so its gap with that may be too wide."]}, "run_times": {"this_property": ["r²SCAN+rVV10 single point with band energies, 6 runs (28 atoms, 12 k-points): from 64 s (bands at 18 k-points) to 9.2 min (bands at 320 k-points) on 16 vCPUs, summing to 25 min.", "BoltzTraP2, band interpolation and Boltzmann transport (28 atoms, 10 bands, 253 irreducible k-points): 7 s on 4 vCPUs (AMD EPYC).", "Together these used 6.7 vCPU-hours."]}}